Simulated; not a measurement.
{"formula": "Ba4Si2Te5Se3", "space_group": "P1", "property": "effective masses", "method": {"name": "r²SCAN+rVV10 without spin–orbit coupling or phonons, as the bare bands' conductivity masses, averaged over each edge's carriers at 300 K", "program": "The DFT code and BoltzTraP2 26.3.1", "known_error": "In our tests against HSE06 with spin–orbit coupling, r²SCAN's mean masses were 8% off for the electrons of 12 semiconductors and 13% off for the holes of nine, which were mostly too light."}, "notes": ["A carrier's mass is the harmonic mean over directions.", "The distance to the next band is the least at one k-point, among the states within 0.1 eV of the edge.", "Spin–orbit coupling on its heavy atoms can change the masses markedly.", "Coordinates of k are in the reciprocal axes of the conventional cell.", "The remaining notes are on the crystal's structure and ground state.", "The gap in r²SCAN+rVV10 is typically 20 to 30% too narrow, by our tests.", "With spin–orbit coupling a gap in r²SCAN+rVV10 is usually too narrow, so it needn't be nearer the real one than the gap without."], "values": {"electron_mass_mₑ": 0.7, "electron_masses_by_direction_mₑ": {"at 3° from c": 0.37, "along a": 0.69, "at 3° from the normal to the ac plane": 7.6}, "electron_density_of_states_mass_mₑ": 1.6, "effective_density_of_conduction_states_at_300_K_per_cm3": 5.1e+19, "conduction_bottom_at": "near k = (0, −0.22, 0.04)", "distance_to_the_next_conduction_band_eV": 0.27, "hole_mass_mₑ": 0.71, "hole_masses_by_direction_mₑ": {"at 6° from the normal to the bc plane": 0.31, "at 15° from [01−1]": 1.8, "at 2° from [011]": 2.2}, "hole_density_of_states_mass_mₑ": 0.92, "effective_density_of_valence_states_at_300_K_per_cm3": 2.2e+19, "valence_top_at": "Γ", "distance_to_the_next_valence_band_eV": 0.23}, "structure": {"cell": {"a": 7.277, "b": 7.364, "c": 9.447, "alpha": 71.27, "beta": 89.91, "gamma": 89.97}, "sites": [["Ba", "1a", 0, 0, 0], ["Ba", "1a", 0.0003, 0.9572, 0.5092], ["Ba", "1a", 0.4804, 0.4639, 0.3772], ["Ba", "1a", 0.4864, 0.4251, 0.9035], ["Si", "1a", 0.487, 0.0049, 0.7416], ["Si", "1a", 0.9902, 0.4149, 0.1545], ["Te", "1a", 0.4928, 0.8086, 0.5677], ["Te", "1a", 0.494, 0.8429, 0.0202], ["Te", "1a", 0.754, 0.2279, 0.6791], ["Te", "1a", 0.9918, 0.6124, 0.3273], ["Te", "1a", 0.9946, 0.5866, 0.8785], ["Se", "1a", 0.2387, 0.216, 0.2095], ["Se", "1a", 0.2412, 0.2033, 0.6866], ["Se", "1a", 0.7433, 0.2169, 0.2097]], "relaxed_in": "r²SCAN+rVV10", "starting_structure": "a guess, made by putting other elements into another crystal's structure, and relaxing or resizing it with learned potentials"}, "ground_state": {"method": "r²SCAN+rVV10", "program": "dft", "energy_above_hull_meV_per_atom": 7, "magnetic_order": "none"}, "notes_on_the_results": {"notes": ["The conduction band comes within 0.02 eV of its bottom at Γ too."]}, "run_times": {"this_property": ["r²SCAN+rVV10 single point with band energies, 6 runs (14 atoms, 24 k-points): from 13 s (bands at 20 k-points) to 68 s (bands at 320 k-points) on 16 vCPUs (AMD EPYC), summing to 4.8 min.", "r²SCAN+rVV10 single point with band energies (14 atoms, 24 k-points, bands at 1 k-point): 17 s on 4 vCPUs (AMD EPYC).", "BoltzTraP2, band interpolation and Boltzmann transport (14 atoms, 7 bands, 607 irreducible k-points): 27 s on 4 vCPUs (Intel Xeon).", "Together these used 79 vCPU-minutes."]}}